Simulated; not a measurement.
{"property": "segregation of a dopant, solute or vacancy to a planar fault", "host": "TaSi2", "host_structure": "C40", "fault": "stacking fault on (0 0 0 1), with a shift of 1/6[2 -1 -1 0]", "guest": "Ni on a site of Ta", "series": ["Guests on sites of Ta at the stacking fault on (0 0 0 1), with a shift of 1/6[2 -1 -1 0] in C40 TaSi2"], "definition": "A segregation energy is that of the cell with the guest at a site, less that with it at the reference, 12.1 Å from the fault's middle. A negative one means that the fault binds the guest.", "method": "r²SCAN, with plane waves and PAW, in a fixed periodic cell of 144 sites, in which the faults lie 26 Å apart and the guest 9.6 Å from its images. The learned potential PET-MAD, which knows no charge, relaxed 15 starts, with the guest or its neighbours pushed off each site. r²SCAN relaxed every atom, from each ideal site and from a form off it, keeping each start's symmetry. The plane waves faded out smoothly about a cutoff of 480 eV, with Gaussian smearing of 0.2 eV, and energies are taken to zero width. It was relaxed on 3×3×1 k-points, and its energy is on 8×8×2. The DFT code's search for lower electronic states ran on each final structure, on the coarser mesh, and included magnetic ones. PBEsol and RPBE repeated the main sites as single points on r²SCAN's structures, at 360 and 360 eV. The structures were scaled by 0.998 for PBEsol and 1.011 for RPBE, which brings the pure host to that functional's own volume. There is no spin–orbit coupling, and no vibration or temperature. Neighbours are listed out to 3.11 Å, or to 1.22 times the nearest one's distance if that is more.", "known_errors": "These segregation energies haven't been checked against measurements. Wider or longer cells, or denser k-meshes, moved the energies of ten substitutional solutes in nonmagnetic elemental metals by 0.005 eV (5%) on average, and at most by 0.02. Larger cells weren't tried in compounds. A search with three times the starts and no symmetry changed one of 13 cases drawn at random, none of them an interstitial, by over 0.01 eV. That was Ni in TiN, by 0.06, which can leave its site in several directions. A metal's expansion is an estimate, corrected by the finer mesh's stress and a guessed stiffness, and can differ by 0.05 Å from its relaxed structure's.", "doubts": ["Some of these results are doubtful; see the notes after them."], "segregation_energy_on_the_site_nearest_the_fault's_middle_eV": {"r2SCAN": 0.372, "PBEsol": 0.36, "RPBE": 0.357}, "agreement": "The methods agree on the sign. They span 0.015, or 4% of their mean size.", "lowest_site_near_the_fault": {"height_ang": -1.16, "segregation_energy_eV": {"r2SCAN": -0.186, "PBEsol": -0.194, "RPBE": -0.165}}, "sites": [{"height_ang": 1.11, "segregation_energy_eV": {"r2SCAN": 0.372, "PBEsol": 0.36, "RPBE": 0.357}, "r2SCAN": {"without_the_guest": {"neighbours_ang": "4 Si at 2.636, 4 Si at 2.745, 2 Si at 2.783", "bader_charge_e": 0.92}, "neighbours_ang": "1 Si at 2.297, 1 Si at 2.456, 1 Si at 2.471, 1 Si at 2.513, 1 Si at 2.592, 1 Si at 2.625, 1 Si at 2.708, 1 Ta at 2.904, 1 Ta at 2.956, 1 Si at 3.023", "move_off_the_site_ang": 0.61, "bader_charge_e": -0.29, "segregation_on_the_coarser_mesh_eV": 0.342}}, {"height_ang": -1.16, "segregation_energy_eV": {"r2SCAN": -0.186, "PBEsol": -0.194, "RPBE": -0.165}, "r2SCAN": {"without_the_guest": {"neighbours_ang": "2 Si at 2.582, 2 Si at 2.677, 2 Si at 2.698, 2 Si at 2.718, 2 Si at 2.861", "bader_charge_e": 0.93}, "neighbours_ang": "1 Si at 2.446, 1 Si at 2.509, 1 Si at 2.538, 1 Si at 2.547, 1 Si at 2.575, 1 Si at 2.763, 1 Si at 2.786, 1 Si at 2.842, 1 Si at 2.999, 1 Si at 3.024, 1 Ta at 3.073", "move_off_the_site_ang": 0.23, "bader_charge_e": -0.12, "segregation_on_the_coarser_mesh_eV": -0.194}}, {"height_ang": -3.3, "segregation_energy_eV": {"r2SCAN": -0.016}, "r2SCAN": {"without_the_guest": {"neighbours_ang": "2 Si at 2.615, 2 Si at 2.623, 4 Si at 2.713, 2 Si at 2.849", "bader_charge_e": 0.95}, "neighbours_ang": "1 Si at 2.517, 1 Si at 2.545, 1 Si at 2.555, 1 Si at 2.576, 2 Si at 2.667, 1 Si at 2.737, 1 Si at 2.754, 1 Si at 2.871, 1 Si at 2.895", "move_off_the_site_ang": 0.05, "bader_charge_e": -0.05, "segregation_on_the_coarser_mesh_eV": -0.021}}, {"height_ang": -12.06, "segregation_energy_eV": {"r2SCAN": -0.001}, "r2SCAN": {"without_the_guest": {"neighbours_ang": "4 Si at 2.604, 4 Si at 2.724, 2 Si at 2.825", "bader_charge_e": 0.94}, "neighbours_ang": "1 Si at 2.403, 1 Si at 2.454, 1 Si at 2.468, 1 Si at 2.505, 1 Si at 2.518, 2 Si at 2.654, 1 Si at 2.933, 1 Si at 2.951, 2 Ta at 2.992", "move_off_the_site_ang": 0.46, "bader_charge_e": -0.17, "segregation_on_the_coarser_mesh_eV": -0.038}}, {"height_ang": 12.11, "role": "the reference", "stands_at_eV": 0.0, "r2SCAN": {"without_the_guest": {"neighbours_ang": "4 Si at 2.604, 4 Si at 2.724, 2 Si at 2.825", "bader_charge_e": 0.94}, "neighbours_ang": "1 Si at 2.422, 1 Si at 2.454, 1 Si at 2.477, 2 Si at 2.519, 1 Si at 2.630, 1 Si at 2.664, 2 Si at 2.928, 1 Ta at 2.993, 1 Ta at 3.018", "move_off_the_site_ang": 0.43, "bader_charge_e": -0.16}}], "change_in_the_fault's_energy_for_each_percent_of_those_sites_mJ_per_m2": {"about": "It's an estimate for dilute guests spread at random, with no segregation. One part sums the energies on the 3 atomic planes of Ta nearest the fault, and is uncertain by about 0.1, from the reference alone. The other is from the fault's own stress, as each per cent changes the lattice by −0.028%, taken as alike along all axes.", "r2SCAN": -0.1, "its_parts": {"from_the_sites": 1.4, "from_the_lattice": -1.5}}, "relaxation_volume_at_the_reference_from_the_cell's_pressure_r2SCAN_ang3": -3.7, "clean_fault_r2SCAN": {"energy_mJ_per_m2": 368, "expansion_along_the_normal_ang": 0.12, "volume_for_each_site_ang3": 14.46}, "perfect_crystal_r2SCAN": {"space_group": "P6_222 (180)", "unstrained_cell_to_which_the_indices_refer": {"a_ang": 4.776, "b_ang": 4.776, "c_ang": 6.558, "alpha": 90.0, "beta": 90.0, "gamma": 120.0}, "bulk_modulus_at_fixed_shape_and_sites_GPa": 196}, "structures_r2SCAN": {"about": "The atoms are those nearest the guest, in Å from it, with z along the fault's normal.", "cell_ang": [[9.552, 0.0, 0.0], [-4.776, 8.273, 0.0], [-1.194, 2.068, 26.35]], "at_a_height_of_1.11_ang": ["Ni 0.000 0.000 0.000", "Si 2.044 1.047 -0.031", "Si 0.652 -1.081 2.107", "Si -0.454 2.429 -0.038", "Si 0.625 -1.094 -2.175", "Si 1.928 -1.731 -0.038", "Si -1.568 0.288 2.086", "Si -1.583 0.274 -2.180", "Ta 0.743 1.699 2.235", "Ta 0.731 1.676 -2.322", "Si -2.853 0.997 -0.039", "Si -0.498 -3.204 -0.041", "Si -2.867 -1.776 -0.047", "Ta -1.671 -2.461 2.238", "Ta -1.697 -2.480 -2.344", "Si 3.146 0.371 2.188", "Si 3.121 0.387 -2.273", "Si -1.669 2.909 -2.266", "Si -1.678 2.970 2.177", "Ta 1.921 3.741 -0.059", "Ta 4.332 -0.383 -0.061", "Si 0.750 -3.734 2.176", "Si 0.723 -3.695 -2.267", "Si -0.540 1.014 4.363", "Ta 3.104 -2.437 2.223", "Ta 3.087 -2.440 -2.318", "Si -0.486 0.887 -4.459"], "at_the_reference": ["Ni 0.000 0.000 0.000", "Si 2.099 -1.209 0.018", "Si 0.768 0.909 -2.147", "Si -0.404 -1.108 2.179", "Si -0.413 -2.484 0.009", "Si 1.946 1.602 0.030", "Si -1.496 -0.442 -2.118", "Si -0.373 1.518 2.157", "Si -2.680 -1.175 0.042", "Si -0.320 2.912 0.001", "Ta 0.830 -1.871 -2.184", "Ta 2.029 0.219 2.224", "Si -2.854 1.650 0.021", "Ta -1.576 2.294 -2.180", "Ta -2.776 0.222 2.224", "Si 3.204 -0.539 -2.169", "Si 2.067 -2.501 2.207", "Si -1.562 -3.155 -2.169", "Si 1.951 2.933 2.209", "Si 0.817 3.600 -2.174", "Si -2.711 -2.504 2.215", "Ta 2.009 -3.912 0.025", "Ta 4.395 0.219 0.015", "Ta 3.187 2.271 -2.154", "Ta -0.374 -3.891 2.196", "Si -0.434 -1.192 -4.353", "Si 0.809 0.978 4.388", "Si -3.951 0.975 -2.166", "Si -2.820 2.938 2.206", "Si -0.319 1.634 -4.362"]}, "notes_on_the_results": {"doubts": ["The guest lies 0.43 Å off its site at the reference, and not every direction was tried at each site. "]}, "run_times": ["r²SCAN relaxation of the perfect crystal, in the DFT code (9 atoms): 55 s on 8 vCPUs (AMD EPYC).", "a search of a boundary's structures on the learned potential PET-MAD (36 atoms): 29 s on 16 vCPUs (AMD EPYC).", "r²SCAN relaxation of a fault, with single points of it and of the perfect crystal, in the DFT code (36 atoms): 494 s on 16 vCPUs (AMD EPYC).", "a search of a guest's sites and forms on the learned potential PET-MAD (144 atoms): 99 s on 16 vCPUs (AMD EPYC).", "r²SCAN runs of the wide cell without a guest, in the DFT code (144 atoms): 148 s on 32 vCPUs (AMD EPYC).", "r²SCAN runs of the wide cell without a guest, in the DFT code (144 atoms): 1,024 s on 16 vCPUs (Intel Xeon).", "r²SCAN relaxation and single point of a guest at one site, in the DFT code, 10 runs (144 atoms): 58 to 63 s each on one H100.", "PBEsol search for the perfect crystal's volume, in the DFT code (9 atoms): 19 s on 8 vCPUs (AMD EPYC).", "PBEsol single points on r²SCAN's structures, in the DFT code, 3 runs (144 atoms): 750 to 932 s each on 16 vCPUs (Intel Xeon, Intel Xeon 6975P-C).", "RPBE search for the perfect crystal's volume, in the DFT code (9 atoms): 19 s on 8 vCPUs (AMD EPYC).", "RPBE single points on r²SCAN's structures, in the DFT code, 3 runs (144 atoms): 764 to 3,243 s each on 16 vCPUs (Intel Xeon, Intel Xeon 6975P-C)."]}